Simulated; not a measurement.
{"series": "Adsorption of the hydrides of Si, P, S and Cl on W(110), with half a layer of O in threefold hollows (2×1)", "what_changes": "the element", "about": "These values are gathered from the members' own records, and the series may have further members that aren't given here. A pair of members is compared in the methods that have both. The methods disagree on it if two put it in opposite orders, each by more than any stated margin, and it's otherwise too close to tell if one is within that margin. Signs are counted likewise. A percentage is null where the mean size is within the margin. Agreement between methods doesn't show that they're right.", "quantities": [{"quantity": "adsorption energy, in eV", "methods_and_checks": ["Plane-wave PAW DFT, with one adsorbate in a periodic slab's cell. A learned potential proposed the poses, r²SCAN+rVV10 relaxed the best, and the other functionals took its lowest structure, which they relaxed again on metals and left as it was elsewhere, so another form may be lower in them. Each value is for the lowest structure found in which the adsorbate stays whole, counted from the clean slab and the free adsorbate, and is negative for binding. A member that reacted in every start, or in effect in its lowest structure, is missing. Reactions weren't searched for and no barrier was calculated, so a member with no remark on a lower product may be only metastable too. Members can also differ in their cell, as each one's coverage shows, and unlike surfaces in their slab's thickness and in how fully they're ended."], "members": [{"member": "PH3", "note": "0.9 per nm²; P bonded to the surface's W at 2.49 Å; the search also met a lower product of a reaction, at -2.00 eV in r²SCAN+rVV10; its class is unchecked against measurements", "r²SCAN+rVV10": -1.22, "rev-vdW-DF2": -1.11, "vdW-DF2": -0.7, "RPBE": -0.52}, {"member": "H2S", "note": "0.9 per nm²; S bonded to the surface's W at 2.57 Å; the search also met a lower product of a reaction, at -2.11 eV in r²SCAN+rVV10; its class is unchecked against measurements", "r²SCAN+rVV10": -0.76, "rev-vdW-DF2": -0.71, "vdW-DF2": -0.41, "RPBE": -0.13}, {"member": "HCl", "note": "0.9 per nm²; Cl partly bonded to the surface's W at 3.22 Å, hydrogen-bonded; the search also met a lower product of a reaction, at -2.22 eV in r²SCAN+rVV10; its class is unchecked against measurements", "r²SCAN+rVV10": -0.35, "rev-vdW-DF2": -0.29, "vdW-DF2": -0.26}], "agreement": {"margin": 0.05, "all methods": {"on_each_member's_sign": {"agree": 3, "disagree": 0}, "on_each_pair's_order": {"agree": 3, "disagree": 0}}, "rev-vdW-DF2 against r²SCAN+rVV10": {"on_each_member's_sign": {"agree": 3, "disagree": 0}, "on_each_pair's_order": {"agree": 3, "disagree": 0}, "mean_difference": 0.0733, "mean_absolute_difference_as_percent_of_the_mean_size": 9.4, "mean_absolute_difference_in_changes_between_members_as_percent_of_their_mean_size": 6.9}, "vdW-DF2 against r²SCAN+rVV10": {"on_each_member's_sign": {"agree": 3, "disagree": 0}, "on_each_pair's_order": {"agree": 3, "disagree": 0}, "mean_difference": 0.32, "mean_absolute_difference_as_percent_of_the_mean_size": 41.2, "mean_absolute_difference_in_changes_between_members_as_percent_of_their_mean_size": 49.4}, "RPBE against r²SCAN+rVV10": {"on_each_member's_sign": {"agree": 2, "disagree": 0}, "on_each_pair's_order": {"agree": 1, "disagree": 0}, "mean_difference": 0.665, "mean_absolute_difference_as_percent_of_the_mean_size": 67.2, "mean_absolute_difference_in_changes_between_members_as_percent_of_their_mean_size": 15.2}}}]}